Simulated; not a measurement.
{"formula": "YInSn", "space_group": "P3m1", "property": "orbital make-up of the electronic states", "method": {"name": "r²SCAN, with Löwdin's projections of the states", "program": "our DFT code", "known_error": "In our tests on 61 crystals, our DFT code and VASP agreed within 0.05 eV on a centre and 1 point on a share nine times in ten, but another choice of orbitals often changes a share by 10 to 60% of itself, and typically moves a centre by 0.1 eV, or by 0.3 for an early metal's d and 0.7 for a metal's p."}, "notes": ["Our DFT code projects the states on free atoms' orbitals, made orthogonal by Löwdin's method, and our own script averages over energy, so counts and shares are approximate.", "A shell's centre is the mean energy of the middle 80% of its filled states, over all its element's atoms, and its marks are the means around their 10% and 90% points. Its count includes its share of the bonds, so a formally empty shell has one too.", "Energies are from the Fermi level, and states are counted down to −17 eV. A shell may have gaps between its marks, so its centre is a mean and needn't be a level. Weight in a distant band can pull a mark far out, and the centre too.", "Densities of states are of both spins, and are converged to about 5%, except beside narrow peaks and in dips. Those at the Fermi level are averaged over about 0.1 eV, so beside a steep edge they take in its tail.", "The rest of the states lies in shells that aren't named, such as most elements' outer s, or in no orbital, as between the atoms. Most metals' empty p shells aren't projected on, so their neighbours' counts and shares take in part of that weight.", "The d shell of Y is wide enough to take in part of the neighbours' states, so its weight in the filled states and at the Fermi level can be too high.", "These states are calculated without spin–orbit coupling, which would split In 5p and Sn 5p."], "values": {"filled_shells": {"Y 4d": {"electrons_per_atom": 2.1, "centre_eV": -2.59, "lower_mark_eV": -7.0, "upper_mark_eV": -0.8}, "In 5s": {"electrons_per_atom": 1.2, "centre_eV": -6.51, "lower_mark_eV": -9.6, "upper_mark_eV": -2.8}, "In 5p": {"electrons_per_atom": 2.1, "centre_eV": -3.6, "lower_mark_eV": -8.6, "upper_mark_eV": -1.5}, "Sn 5s": {"electrons_per_atom": 1.3, "centre_eV": -8.28, "lower_mark_eV": -9.9, "upper_mark_eV": -4.6}, "Sn 5p": {"electrons_per_atom": 2.8, "centre_eV": -3.29, "lower_mark_eV": -6.6, "upper_mark_eV": -1.4}}, "states_at_the_fermi_level_per_eV_per_atom": 0.088, "mean_states_per_eV_per_atom_in_ranges_from_the_fermi_level": {"−1.5 to 0 eV": 0.26, "−0.3 to 0 eV": 0.057, "0 to 0.3 eV": 0.26, "0 to 1.5 eV": 0.79}, "shares_at_the_fermi_level_percent": {"Y 4d": 46, "In 5p": 22, "Sn 5p": 14, "In 5s": 6, "Sn 5s": 5, "the rest": 7}, "states_at_the_fermi_level_per_eV_per_atom_of_its_element": {"Y 4d": 0.12, "In 5s": 0.016, "In 5p": 0.057, "Sn 5s": 0.014, "Sn 5p": 0.036}}, "structure": {"cell": {"a": 4.559, "c": 4.571}, "sites": [["Y", "1a", 0, 0, 0], ["In", "1b", "1/3", "2/3", 0.3665], ["Sn", "1c", "2/3", "1/3", 0.614]], "relaxed_in": "r²SCAN", "starting_structure": "a guess, made by putting other elements into a known structure and scaling its cell"}, "ground_state": {"method": "r²SCAN", "program": "our DFT code", "energy_above_hull_meV_per_atom": 138, "magnetic_order": "none"}, "notes_on_the_results": {"notes": ["Within 1.5 eV of the Fermi level the density of states, per eV and atom and averaged over about 0.1 eV, is highest (1.23) at +0.90 eV. Within 1.5 eV of the Fermi level it is lowest (0.044) at −0.10 eV."]}, "run_times": {"this_property": ["Our DFT code, r²SCAN single point with density of states (3 atoms, 648 k-points, 4,335-point k-mesh for the density of states): 50 s on 4 vCPUs (Intel Xeon)."]}}